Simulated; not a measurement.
{"series": "Pairs of La on a site of Al with a defect on a site of O in α-Al2O3, at the charge -1", "what_changes": "the partner", "about": "These values are gathered from the members' own records, and the series may have further members that aren't given here. A pair of members is compared in the methods that have both. The methods disagree on it if two put it in opposite orders, each by more than any stated margin, and it's otherwise too close to tell if one is within that margin. Signs are counted likewise. A percentage is null where the mean size is within the margin. Agreement between methods doesn't show that they're right.", "quantities": [{"quantity": "the relaxation volume with the Fermi level tied to the valence band's edge, in Å³", "methods_and_checks": ["Plane-wave PAW DFT, from supercells' stresses, with each method on its own lattice. Against measurements, and as a share of their mean size, HSE06 missed the volumes of 12 dopants in Si, Ge, GaAs and diamond by 20% on average, the pressure shifts of 16 levels in Si, Ge, GaAs and InP by 19%, and the traceless dipoles of 6 defects in Si and diamond by 26%, with every clear sign right. Most of those levels' shifts are largely the band's own. No other host was checked, and so no oxide or nitride."], "members": [{"member": "C on a site of O", "HSE06": 24.7, "DD-r²SCAN": 24.7, "r²SCAN": 25.0}, {"member": "F on a site of O", "HSE06": 21.9, "DD-r²SCAN": 21.6, "r²SCAN": 22.1}], "agreement": {"margin": 0.7, "all methods": {"on_each_member's_sign": {"agree": 2, "disagree": 0}, "on_each_pair's_order": {"agree": 1, "disagree": 0}}, "DD-r²SCAN against HSE06": {"on_each_member's_sign": {"agree": 2, "disagree": 0}, "on_each_pair's_order": {"agree": 1, "disagree": 0}, "mean_difference": -0.15, "mean_absolute_difference_as_percent_of_the_mean_size": 0.6, "mean_absolute_difference_in_changes_between_members_as_percent_of_their_mean_size": 10.7}, "r²SCAN against HSE06": {"on_each_member's_sign": {"agree": 2, "disagree": 0}, "on_each_pair's_order": {"agree": 1, "disagree": 0}, "mean_difference": 0.25, "mean_absolute_difference_as_percent_of_the_mean_size": 1.1, "mean_absolute_difference_in_changes_between_members_as_percent_of_their_mean_size": 3.6}}}]}